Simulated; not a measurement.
{"formula": "Ba5Sb2O10", "space_group": "Cmc2_1", "property": "Raman spectrum", "method": {"name": "harmonic modes at Γ, from force constants, Born charges and Raman tensors by perturbation theory in r²SCAN, with Placzek's formula for a powder's areas at 532 nm and 300 K, off resonance", "program": "The DFT code, with our own scripts for the modes, their symmetries and their areas", "known_error": "In our tests on 40 insulators, half of 110 measured Raman lines were met within 1.4%, and nine in ten within 7%; none of those crystals had an imaginary mode at Γ."}, "notes": ["Strongest means of largest area. Widths aren't calculated, and a narrow line may stand taller.", "A mode whose frequency is imaginary or zero has no Raman strength.", "Only a few kinds of bond are examined in naming a mode's motion, so it may also stretch others.", "Polar modes are given at their transverse frequencies, with only the Raman area that is scattered within about 15 cm⁻¹ of those. Their longitudinal and oblique waves scatter at other frequencies, and are left out of the lines, the total and the shares.", "A negative frequency is an imaginary one.", "Stability away from Γ wasn't calculated.", "The values leave out spin–orbit coupling.", "The remaining notes are on the crystal's structure and ground state.", "The gap in r²SCAN is typically 20 to 30% too narrow, by our tests."], "caution": "Some of these results are doubtful; see the notes after them.", "values": {"lines_allowed_by_symmetry": 99, "strongest_line_cm-1": null, "strongest_line_percent_of_area": null, "strongest_line_efficiency_1e-9_per_cm_per_sr": null, "total_efficiency_1e-9_per_cm_per_sr": null, "lines": [{"frequency_cm-1": -64, "symmetry": "A2", "area_percent_of_strongest": null, "kinetic_energy_and_motion": "O 59%, Ba 39%"}, {"frequency_cm-1": -60, "symmetry": "B1", "area_percent_of_strongest": null, "kinetic_energy_and_motion": "O 57%, Ba 43%"}, {"frequency_cm-1": 14, "symmetry": "A2", "area_percent_of_strongest": null, "kinetic_energy_and_motion": "O 66%, Ba 24%; turns Sb₂O₉ groups"}, {"frequency_cm-1": 36, "symmetry": "A1", "area_percent_of_strongest": null, "kinetic_energy_and_motion": "Ba 58%, O 22%, Sb 20%"}, {"frequency_cm-1": 36, "symmetry": "B1", "area_percent_of_strongest": null, "kinetic_energy_and_motion": "O 93%; turns Sb₂O₉ groups"}, {"frequency_cm-1": 46, "symmetry": "A1", "area_percent_of_strongest": null, "kinetic_energy_and_motion": "Ba 69%, Sb 19%"}, {"frequency_cm-1": 46, "symmetry": "A2", "area_percent_of_strongest": null, "kinetic_energy_and_motion": "Ba 46%, O 37%, Sb 17%"}, {"frequency_cm-1": 53, "symmetry": "A2", "area_percent_of_strongest": null, "kinetic_energy_and_motion": "Ba 55%, O 32%"}, {"frequency_cm-1": 61, "symmetry": "B2", "area_percent_of_strongest": null, "kinetic_energy_and_motion": "Ba 91%"}, {"frequency_cm-1": 69, "symmetry": "A1", "area_percent_of_strongest": null, "kinetic_energy_and_motion": "Ba 75%"}, {"frequency_cm-1": 74, "symmetry": "B2", "area_percent_of_strongest": null, "kinetic_energy_and_motion": "Ba 68%, Sb 16%, O 16%"}, {"frequency_cm-1": 75, "symmetry": "B1", "area_percent_of_strongest": null, "kinetic_energy_and_motion": "Ba 42%, O 35%, Sb 23%"}, {"frequency_cm-1": 79, "symmetry": "B2", "area_percent_of_strongest": null, "kinetic_energy_and_motion": "Ba 84%"}, {"frequency_cm-1": 81, "symmetry": "B1", "area_percent_of_strongest": null, "kinetic_energy_and_motion": "Ba 80%, O 17%"}, {"frequency_cm-1": 82, "symmetry": "A2", "area_percent_of_strongest": null, "kinetic_energy_and_motion": "Ba 74%, O 22%"}, {"frequency_cm-1": 87, "symmetry": "B2", "area_percent_of_strongest": null, "kinetic_energy_and_motion": "Ba 80%, O 16%"}, {"frequency_cm-1": 87, "symmetry": "A1", "area_percent_of_strongest": null, "kinetic_energy_and_motion": "Ba 71%, O 24%"}, {"frequency_cm-1": 88, "symmetry": "B1", "area_percent_of_strongest": null, "kinetic_energy_and_motion": "Ba 74%, O 20%"}, {"frequency_cm-1": 90, "symmetry": "A1", "area_percent_of_strongest": null, "kinetic_energy_and_motion": "Ba 82%"}, {"frequency_cm-1": 92, "symmetry": "B2", "area_percent_of_strongest": null, "kinetic_energy_and_motion": "Ba 77%, O 17%"}, {"frequency_cm-1": 93, "symmetry": "A2", "area_percent_of_strongest": null, "kinetic_energy_and_motion": "Ba 89%"}, {"frequency_cm-1": 96, "symmetry": "A1", "area_percent_of_strongest": null, "kinetic_energy_and_motion": "Ba 93%"}, {"frequency_cm-1": 100, "symmetry": "A1", "area_percent_of_strongest": null, "kinetic_energy_and_motion": "Ba 79%"}, {"frequency_cm-1": 102, "symmetry": "B2", "area_percent_of_strongest": null, "kinetic_energy_and_motion": "Ba 81%"}, {"frequency_cm-1": 103, "symmetry": "B1", "area_percent_of_strongest": null, "kinetic_energy_and_motion": "Ba 72%, O 20%"}, {"frequency_cm-1": 107, "symmetry": "A2", "area_percent_of_strongest": null, "kinetic_energy_and_motion": "Ba 49%, O 28%, Sb 24%"}, {"frequency_cm-1": 107, "symmetry": "B2", "area_percent_of_strongest": null, "kinetic_energy_and_motion": "Ba 50%, O 25%, Sb 24%"}, {"frequency_cm-1": 107, "symmetry": "A1", "area_percent_of_strongest": null, "kinetic_energy_and_motion": "Ba 71%, Sb 17%"}, {"frequency_cm-1": 109, "symmetry": "B2", "area_percent_of_strongest": null, "kinetic_energy_and_motion": "Ba 86%"}, {"frequency_cm-1": 112, "symmetry": "A1", "area_percent_of_strongest": null, "kinetic_energy_and_motion": "Ba 84%"}, {"frequency_cm-1": 115, "symmetry": "A2", "area_percent_of_strongest": null, "kinetic_energy_and_motion": "Ba 61%, O 34%"}, {"frequency_cm-1": 119, "symmetry": "B2", "area_percent_of_strongest": null, "kinetic_energy_and_motion": "Ba 84%"}, {"frequency_cm-1": 119, "symmetry": "B1", "area_percent_of_strongest": null, "kinetic_energy_and_motion": "Ba 62%, O 22%, Sb 16%"}, {"frequency_cm-1": 122, "symmetry": "B2", "area_percent_of_strongest": null, "kinetic_energy_and_motion": "Ba 86%"}, {"frequency_cm-1": 123, "symmetry": "A1", "area_percent_of_strongest": null, "kinetic_energy_and_motion": "Ba 69%, O 18%"}, {"frequency_cm-1": 128, "symmetry": "B1", "area_percent_of_strongest": null, "kinetic_energy_and_motion": "O 88%; bends Sb₂O₉ groups"}, {"frequency_cm-1": 128, "symmetry": "A2", "area_percent_of_strongest": null, "kinetic_energy_and_motion": "O 93%; bends Sb₂O₉ groups"}, {"frequency_cm-1": 130, "symmetry": "A1", "area_percent_of_strongest": null, "kinetic_energy_and_motion": "Ba 96%"}, {"frequency_cm-1": 134, "symmetry": "B2", "area_percent_of_strongest": null, "kinetic_energy_and_motion": "Ba 90%"}, {"frequency_cm-1": 143, "symmetry": "B2", "area_percent_of_strongest": null, "kinetic_energy_and_motion": "Sb 62%, Ba 24%; shifts Sb₂O₉ groups"}, {"frequency_cm-1": 144, "symmetry": "B1", "area_percent_of_strongest": null, "kinetic_energy_and_motion": "O 51%, Ba 38%"}, {"frequency_cm-1": 146, "symmetry": "A2", "area_percent_of_strongest": null, "kinetic_energy_and_motion": "Ba 48%, O 43%"}, {"frequency_cm-1": 162, "symmetry": "A1", "area_percent_of_strongest": null, "kinetic_energy_and_motion": "Ba 67%, O 20%"}, {"frequency_cm-1": 180, "symmetry": "B2", "area_percent_of_strongest": null, "kinetic_energy_and_motion": "O 86%; bends Sb₂O₉ groups"}, {"frequency_cm-1": 180, "symmetry": "A1", "area_percent_of_strongest": null, "kinetic_energy_and_motion": "O 91%; bends Sb₂O₉ groups"}, {"frequency_cm-1": 181, "symmetry": "B1", "area_percent_of_strongest": null, "kinetic_energy_and_motion": "O 92%; bends Sb₂O₉ groups"}, {"frequency_cm-1": 182, "symmetry": "A2", "area_percent_of_strongest": null, "kinetic_energy_and_motion": "O 86%; bends Sb₂O₉ groups"}, {"frequency_cm-1": 208, "symmetry": "A1", "area_percent_of_strongest": null, "kinetic_energy_and_motion": "O 64%, Sb 33%"}, {"frequency_cm-1": 210, "symmetry": "A2", "area_percent_of_strongest": null, "kinetic_energy_and_motion": "O 85%; bends Sb₂O₉ groups"}, {"frequency_cm-1": 210, "symmetry": "B1", "area_percent_of_strongest": null, "kinetic_energy_and_motion": "O 83%; bends Sb₂O₉ groups"}, {"frequency_cm-1": 215, "symmetry": "B2", "area_percent_of_strongest": null, "kinetic_energy_and_motion": "O 94%"}, {"frequency_cm-1": 221, "symmetry": "B2", "area_percent_of_strongest": null, "kinetic_energy_and_motion": "Sb 48%, O 47%; bends Sb₂O₉ groups"}, {"frequency_cm-1": 224, "symmetry": "B1", "area_percent_of_strongest": null, "kinetic_energy_and_motion": "O 62%, Sb 34%; bends Sb₂O₉ groups"}, {"frequency_cm-1": 225, "symmetry": "A2", "area_percent_of_strongest": null, "kinetic_energy_and_motion": "O 67%, Sb 32%; bends Sb₂O₉ groups"}, {"frequency_cm-1": 228, "symmetry": "A1", "area_percent_of_strongest": null, "kinetic_energy_and_motion": "O 76%, Sb 22%; bends Sb₂O₉ groups"}, {"frequency_cm-1": 277, "symmetry": "A1", "area_percent_of_strongest": null, "kinetic_energy_and_motion": "Sb 64%, O 35%; bends Sb₂O₉ groups"}, {"frequency_cm-1": 279, "symmetry": "B2", "area_percent_of_strongest": null, "kinetic_energy_and_motion": "Sb 48%, O 46%; bends Sb₂O₉ groups"}, {"frequency_cm-1": 287, "symmetry": "B1", "area_percent_of_strongest": null, "kinetic_energy_and_motion": "O 97%; bends Sb₂O₉ groups"}, {"frequency_cm-1": 291, "symmetry": "A2", "area_percent_of_strongest": null, "kinetic_energy_and_motion": "O 98%; bends Sb₂O₉ groups"}, {"frequency_cm-1": 297, "symmetry": "A2", "area_percent_of_strongest": null, "kinetic_energy_and_motion": "O 92%; bends Sb₂O₉ groups"}, {"frequency_cm-1": 301, "symmetry": "B2", "area_percent_of_strongest": null, "kinetic_energy_and_motion": "O 82%, Sb 15%; bends Sb₂O₉ groups"}, {"frequency_cm-1": 302, "symmetry": "B1", "area_percent_of_strongest": null, "kinetic_energy_and_motion": "O 93%; bends Sb₂O₉ groups"}, {"frequency_cm-1": 303, "symmetry": "A1", "area_percent_of_strongest": null, "kinetic_energy_and_motion": "O 73%, Sb 25%; bends Sb₂O₉ groups"}, {"frequency_cm-1": 305, "symmetry": "A1", "area_percent_of_strongest": null, "kinetic_energy_and_motion": "O 90%; bends Sb₂O₉ groups"}, {"frequency_cm-1": 308, "symmetry": "A1", "area_percent_of_strongest": null, "kinetic_energy_and_motion": "O 88%; bends Sb₂O₉ groups"}, {"frequency_cm-1": 314, "symmetry": "B2", "area_percent_of_strongest": null, "kinetic_energy_and_motion": "O 94%; bends Sb₂O₉ groups"}, {"frequency_cm-1": 377, "symmetry": "B2", "area_percent_of_strongest": null, "kinetic_energy_and_motion": "O 80%, Sb 19%; bends Sb₂O₉ groups"}, {"frequency_cm-1": 378, "symmetry": "B1", "area_percent_of_strongest": null, "kinetic_energy_and_motion": "O 76%, Sb 23%; bends Sb₂O₉ groups"}, {"frequency_cm-1": 378, "symmetry": "A2", "area_percent_of_strongest": null, "kinetic_energy_and_motion": "O 76%, Sb 23%; bends Sb₂O₉ groups"}, {"frequency_cm-1": 379, "symmetry": "A1", "area_percent_of_strongest": null, "kinetic_energy_and_motion": "O 78%, Sb 21%; bends Sb₂O₉ groups"}, {"frequency_cm-1": 380, "symmetry": "B2", "area_percent_of_strongest": null, "kinetic_energy_and_motion": "O 81%, Sb 18%; bends Sb₂O₉ groups"}, {"frequency_cm-1": 385, "symmetry": "B2", "area_percent_of_strongest": null, "kinetic_energy_and_motion": "O 88%; bends Sb₂O₉ groups"}, {"frequency_cm-1": 394, "symmetry": "A1", "area_percent_of_strongest": null, "kinetic_energy_and_motion": "O 97%"}, {"frequency_cm-1": 396, "symmetry": "A1", "area_percent_of_strongest": null, "kinetic_energy_and_motion": "O 84%; bends Sb₂O₉ groups"}, {"frequency_cm-1": 427, "symmetry": "B1", "area_percent_of_strongest": null, "kinetic_energy_and_motion": "O 99%; stretches Sb–O antisymmetrically"}, {"frequency_cm-1": 427, "symmetry": "A2", "area_percent_of_strongest": null, "kinetic_energy_and_motion": "O 99%; stretches Sb–O antisymmetrically"}, {"frequency_cm-1": 429, "symmetry": "B2", "area_percent_of_strongest": null, "kinetic_energy_and_motion": "O 98%; stretches Sb–O antisymmetrically"}, {"frequency_cm-1": 430, "symmetry": "A1", "area_percent_of_strongest": null, "kinetic_energy_and_motion": "O 97%; stretches Sb–O antisymmetrically"}, {"frequency_cm-1": 464, "symmetry": "B2", "area_percent_of_strongest": null, "kinetic_energy_and_motion": "O 94%"}, {"frequency_cm-1": 476, "symmetry": "A1", "area_percent_of_strongest": null, "kinetic_energy_and_motion": "O 96%; stretches Sb–O"}, {"frequency_cm-1": 476, "symmetry": "B1", "area_percent_of_strongest": null, "kinetic_energy_and_motion": "O 96%; stretches Sb–O"}, {"frequency_cm-1": 476, "symmetry": "A2", "area_percent_of_strongest": null, "kinetic_energy_and_motion": "O 96%; stretches Sb–O"}, {"frequency_cm-1": 477, "symmetry": "B2", "area_percent_of_strongest": null, "kinetic_energy_and_motion": "O 96%; stretches Sb–O"}, {"frequency_cm-1": 535, "symmetry": "A1", "area_percent_of_strongest": null, "kinetic_energy_and_motion": "O 89%; stretches Sb–O"}, {"frequency_cm-1": 579, "symmetry": "B2", "area_percent_of_strongest": null, "kinetic_energy_and_motion": "O 89%; stretches Sb–O"}, {"frequency_cm-1": 599, "symmetry": "A1", "area_percent_of_strongest": null, "kinetic_energy_and_motion": "O 98%; stretches Sb–O symmetrically"}, {"frequency_cm-1": 600, "symmetry": "B2", "area_percent_of_strongest": null, "kinetic_energy_and_motion": "O 98%; stretches Sb–O symmetrically"}, {"frequency_cm-1": 623, "symmetry": "A2", "area_percent_of_strongest": null, "kinetic_energy_and_motion": "O 91%; stretches Sb–O antisymmetrically"}, {"frequency_cm-1": 623, "symmetry": "B1", "area_percent_of_strongest": null, "kinetic_energy_and_motion": "O 91%; stretches Sb–O antisymmetrically"}, {"frequency_cm-1": 627, "symmetry": "A1", "area_percent_of_strongest": null, "kinetic_energy_and_motion": "O 91%; stretches Sb–O antisymmetrically"}, {"frequency_cm-1": 629, "symmetry": "B2", "area_percent_of_strongest": null, "kinetic_energy_and_motion": "O 90%; stretches Sb–O antisymmetrically"}, {"frequency_cm-1": 633, "symmetry": "B2", "area_percent_of_strongest": null, "kinetic_energy_and_motion": "O 91%; stretches Sb–O antisymmetrically"}, {"frequency_cm-1": 633, "symmetry": "A1", "area_percent_of_strongest": null, "kinetic_energy_and_motion": "O 91%; stretches Sb–O antisymmetrically"}, {"frequency_cm-1": 639, "symmetry": "B1", "area_percent_of_strongest": null, "kinetic_energy_and_motion": "O 91%; stretches Sb–O antisymmetrically"}, {"frequency_cm-1": 639, "symmetry": "A2", "area_percent_of_strongest": null, "kinetic_energy_and_motion": "O 91%; stretches Sb–O antisymmetrically"}, {"frequency_cm-1": 702, "symmetry": "A1", "area_percent_of_strongest": null, "kinetic_energy_and_motion": "O 98%; stretches Sb–O symmetrically"}, {"frequency_cm-1": 723, "symmetry": "B2", "area_percent_of_strongest": null, "kinetic_energy_and_motion": "O 94%; stretches Sb–O symmetrically"}, {"frequency_cm-1": 729, "symmetry": "A1", "area_percent_of_strongest": null, "kinetic_energy_and_motion": "O 93%; stretches Sb–O symmetrically"}, {"frequency_cm-1": 735, "symmetry": "B2", "area_percent_of_strongest": null, "kinetic_energy_and_motion": "O 93%; stretches Sb–O symmetrically"}], "optical_modes_by_where_symmetry_allows_them": {"Raman": "20A2", "Raman and infrared": "30A1 + 19B1 + 30B2"}, "mean_electronic_permittivity": 3.76}, "structure": {"cell": {"a": 6.085, "b": 10.578, "c": 18.121}, "sites": [["Ba", "4a", 0, 0.0019, 0], ["Ba", "4a", 0, 0.0066, 0.2619], ["Ba", "4a", 0, 0.3175, 0.1107], ["Ba", "4a", 0, 0.3294, 0.8813], ["Ba", "4a", 0, 0.3406, 0.6514], ["Sb", "4a", 0, 0.3304, 0.4596], ["Sb", "4a", 0, 0.3422, 0.3015], ["O", "4a", 0, 0.0682, 0.1305], ["O", "4a", 0, 0.1937, 0.3743], ["O", "4a", 0, 0.4806, 0.5205], ["O", "4a", 0, 0.4933, 0.7548], ["O", "8b", 0.2154, 0.4075, 0.3836], ["O", "8b", 0.2323, 0.2403, 0.5099], ["O", "8b", 0.2423, 0.2755, 0.2444]], "relaxed_in": "r²SCAN", "starting_structure": "a guess, made by putting other elements into another crystal's structure, and relaxing or resizing it with learned potentials"}, "ground_state": {"method": "r²SCAN", "program": "dft", "energy_above_hull_meV_per_atom": 0, "magnetic_order": "none"}, "notes_on_the_results": {"notes": ["Its lines under 50 cm⁻¹ aren't counted among the strongest, in the shares or in the efficiencies. They lie close to the laser's own line, and their areas go nearly as the inverse square of an unsure frequency. As calculated, and in percent of the strongest line above 50 cm⁻¹, those areas are under 1 at 14, 2 at 36, 2 at 36, under 1 at 46 and under 1 at 46 cm⁻¹.", "By the unsettled areas, the line of largest area above 50 cm⁻¹, at 729 cm⁻¹ and of symmetry A1, has an efficiency of 128 × 10⁻⁹ per cm and steradian, and 23% of the area of all the transverse lines above 50 cm⁻¹. Together, they have 562 × 10⁻⁹ per cm and steradian.", "No strongest line or area counts as a value, since the structure is unstable as calculated.", "In the vibration at 729 cm⁻¹, with the largest move of an atom taken as 0.1 Å, the first-order changes of length include −0.01 to +0.11 Å for Sb–O (1.93 to 2.12 Å long, and changing most at 1.93) and −0.10 to 0.00 Å for Ba–O (2.47 to 2.94 Å long, and changing most at 2.52).", "For the three strongest lines above 50 cm⁻¹ by the unsettled areas, the sites with at least 15% of the kinetic energy are: O6 (38%), O7 (24%) and O4 (18%) in the A1 line at 729 cm⁻¹; O5 (63%) and O2 (34%) in the A1 line at 599 cm⁻¹; Ba1 (43%) and Ba2 (39%) in the A1 line at 130 cm⁻¹. An element's sites are numbered in the structure's order.", "An imaginary frequency means that in r²SCAN the crystal would distort along that vibration. Moving the atoms along the vibration at 64i cm⁻¹ would lower the space group to P2_1."]}, "run_times": {"this_property": ["r²SCAN DFPT Γ-point phonons, permittivity and Born charges with their ground state (34 atoms, 24 k-points, further k-points of its own for the field's response): 3.9 min on 16 vCPUs (Intel Xeon).", "r²SCAN DFPT Raman tensors and χ⁽²⁾ with their ground state (34 atoms, 9 k-points, 32-point k-mesh for the density and further k-points of its own for the field's response): 7.0 min on 16 vCPUs (Intel Xeon).", "Together these used 2.9 vCPU-hours."]}}